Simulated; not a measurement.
{"material": "Im-3m Li(110) on P3₁21 BeF₂(10-10)", "family": "metals on semiconductors and insulators", "design": {"substrate": "BeF2", "film": "Li", "fit": 1}, "method": "One abrupt interface between two stoichiometric slabs in vacuum, at 0 K, with the film strained to the substrate. Indices are on the axes of each space group's standard setting. Each crystal was relaxed beforehand in r²SCAN+rVV10 in VASP. The learned potential PET-MAD ranked its faces and endings, and with D3 chose the arrangement, and but for magnetic metals and some other magnets set the film's thinning and inner displacements and each slab's far face, which DFT holds as they are. r²SCAN+rVV10 in our DFT code (PAW, 480 eV, dipole correction) relaxed up to 6 Å on each side of the interface, and the same atoms of each slab alone, for up to three pairs of endings. The values are those of the pair with the highest work of separation less the cost of its two cuts, which is the potential's less what the bare slabs gain in DFT. Band edges are those of the unstrained bulk crystals in HSE06, plus any spin–orbit shift from r²SCAN in VASP, lined up by the atoms' potentials in each slab's middle, and followed to the interface along any field there.", "check_against_measurements": {"summary": "The barriers were compared with published measurements on 249 pairs, whatever face was measured and with a pair's two barriers related by its measured gap, and were 0.45 eV off for electrons and 0.53 for holes (root mean square), with the largest misses on wide gaps. Their differences between two substrates under one metal beat predicting none, though for electrons only narrowly without the gaps of over 5 eV, but those between two metals on one substrate didn't: they were 0.44 eV off against 0.38, though 70% of those measured at 0.2 eV or more had the right sign. The works were compared with those of 62 pairs, mostly from liquid drops on ceramics or glass and then raised by 28% (the median by which the solid metals' calculated surface energies exceed their liquids' measured surface tensions), and were 0.76 J/m² too high on average, most of all on nitrides, SiC and diamond, and their differences were worse than predicting none (1.04 against 0.54 J/m²). The dipole is unchecked. Where two metals' barriers were calculated to differ by 0.65 eV or more, the measured difference was typically a third of that, so a ranking of metals is the calculation's, and may not hold in real contacts. The 25 electron barriers that were calculated at 0.6 eV or less, with 1.5 eV or more for holes, were 0.5 eV too low on average. About a fifth of the library was added after this comparison: most of its magnets, ordered alloys and semimetals, every crystal of over 24 atoms, and those with Pr, Nd or a noble gas. Eleven electron barriers with those metals, seven of them Cr's, were then 0.77 eV off, or 0.43 without Cr on BN, which was 2.2 eV too low. Three more were stopped unfinished.", "properties": {"electron barrier": {"bar": "missed, with an error in a change of substrate of 0.63 eV, against a bar of 0.40 and 1.31 for predicting no change", "least_change_taken_as_resolved": "0.65 eV"}, "hole barrier": {"bar": "missed, with an error in a change of substrate of 0.80 eV, against a bar of 0.40 and 1.71 for predicting no change", "least_change_taken_as_resolved": "0.8 eV"}}, "failed": {"a barrier's change between two metals on one substrate": "an error of 0.44 eV, against a bar of 0.40 and 0.38 for predicting no change", "work of separation": "an error in a change of 1.04 J/m², against a bar of 0.45 and 0.54 for predicting no change"}}, "known_limit": "Against measurements of liquid metals on crystals with a gap, this method's works of separation did worse than predicting no change. They are those of ideal, clean faces, and can be many times the measured ones, above all on diamond, SiC and nitrides.", "warnings": ["Nothing tests how far the two crystals would react in time, or whether this interface could be grown. Other faces, endings or oxygen contents can give very different values."], "substrate": {"formula": "BeF2", "space_group": "P3_121", "lattice_lengths_A": [4.613, 4.613, 5.093], "face": "(10-10)", "cells_in_the_ending": 1, "outer_planes_before_relaxing": "F, BeF at 0.6 Å, BeF at 1.1 Å, F at 1.7 Å", "on_the_relaxed_bare_face": "each element's outermost atom lies at a depth of 0.0 Å for F and 0.7 Å for Be", "hse06_gap_eV": 11.07, "r2scan_rvv10_gap_without_spin_orbit_coupling_eV": 9.47, "spin_orbit_coupling_included": false, "bare_ionisation_energy_eV": 12.5, "bare_electron_affinity_eV": 1.43}, "film": {"formula": "Li", "space_group": "Im-3m", "lattice_lengths_A": [3.474, 3.474, 3.474], "face": "(110)", "cells_in_the_ending": 1, "outer_planes_before_relaxing": "Li, Li at 2.5 Å", "note": "The lattice lengths are the unstrained crystal's, and the bare levels the strained film's.", "bare_work_function_eV": 3.27}, "fit": "8 cells of Li(110) on 3 of BeF₂(10-10), with [1-10] along [0001], in 70.5 Å² and 175 atoms; the film is strained by +3.7% and −0.4% in the plane and −0.2% along its normal", "values": {"electron_barrier_eV": 2.69, "hole_barrier_eV": 8.37, "work_of_separation_J_per_m2": 0.81, "shortest_distance_across_A": 1.84, "interface_dipole_eV": -0.85}, "standard_errors": {}, "definitions": {"electron_barrier_eV": "The substrate's conduction edge less the Fermi level.", "hole_barrier_eV": "The Fermi level less the substrate's valence edge.", "work_of_separation_J_per_m2": "The energy to part the interface into two relaxed slabs, with the film still strained.", "shortest_distance_across_A": "The shortest distance between an atom of the substrate and one of the film.", "interface_dipole_eV": "How far joining raises the film's levels against the substrate's, from where a common vacuum level puts them."}, "search": ["the learned potential PET-MAD, with D3's dispersion, relaxed 32 placings of 2 pairs of endings, and has a work of separation of 1.27 J/m² for this one", "BeF₂ ends, before relaxing and in one cell of its face, in F, BeF at 0.6 Å, BeF at 1.1 Å, F at 1.7 Å"], "other_endings": ["in the same DFT with BeF₂ ending in F, Be at 0.5 Å, F at 1.0 Å, F at 1.6 Å, which ranks 0.13 J/m² behind: electron barrier 2.50 eV, hole barrier 8.57 eV, dipole −0.81 eV and work of separation 0.67 J/m², with a bare ionisation energy of 12.66 eV for BeF₂ and Li–F nearest across (its joined cell's furthest atom, of Li, moved 1.10 Å)"], "bonding": "shortest distance across 1.84 Å (Li–F, the film's atom first); contacts within 1.17 times their covalent radii and 0.7 Å of both atoms' shortest: Li–F 14.2 per nm² at 1.84–2.04 Å, Li–Be 1.4 per nm² at 2.56 Å", "structure": {"cell_A": [[0.0, 5.093, 0.0], [-13.838, 0.0, 0.0], [0.0, 0.0, 44.8]], "symbols": "F Be F F F Be Be F F F Be F F F Be Be F F F Be F F F Be Be F F F Be F F F Be Be F F F Be F F F Be Be F F F Be F F F Be Be F F F Be F F F Be Be F F F Be F F F Be Be F F F Be F F F Be Be F F F Be F F F Be Be F F F Be F F F Be Be F F F Be F F F Be Be F F F Be F F F Be Be F F F Be F F F Be Be F F F Be F F F Be Be F F Li Li Li Li Li Li Li Li Li Li Li Li Li Li Li Li Li Li Li Li Li Li Li Li Li Li Li Li Li Li Li Li Li Li Li Li Li Li Li Li", "substrate_atoms": 135, "positions_from_the_learned_potential_A": [[-5.28, 0.49, 7.18], [-9.32, 1.45, 8.03], [-5.3, 2.8, 8.36], [-8.14, 1.13, 8.95], [-7.26, 3.92, 9.5], [-5.83, 3.4, 9.69], [-8.12, 5.08, 10.01], [-4.95, 4.56, 10.2], [-5.8, 2.25, 10.74], [-7.6, 0.56, 11.34], [-6.71, 1.71, 11.87], [-7.62, 2.87, 12.36], [-5.84, 1.17, 13.02], [-4.99, 3.93, 13.51], [-8.17, 3.4, 13.7], [-5.86, 0.0, 14.04], [-7.3, 4.56, 14.24], [-8.14, 2.23, 14.72], [-5.31, 0.53, 15.38], [-9.03, 1.7, 15.87], [-5.31, 2.86, 16.36], [-8.14, 1.17, 17.02], [-7.3, 3.93, 17.5], [-5.86, 3.4, 17.7], [-8.17, 0.0, 18.04], [-4.99, 4.56, 18.23], [-5.84, 2.23, 18.72], [-7.62, 0.53, 19.38], [-6.72, 1.7, 19.86], [-7.62, 2.86, 20.35], [-5.84, 1.17, 21.01], [-5.05, 3.88, 21.45], [-8.19, 3.46, 21.59], [-5.88, 5.07, 21.95], [-7.36, 4.62, 22.18], [-8.25, 2.33, 22.69], [-5.34, 0.44, 23.34], [-9.2, 1.87, 23.73], [-5.62, 2.74, 24.32], [-8.44, 1.33, 25.0], [-7.8, 3.97, 24.83], [-6.41, 3.47, 25.39], [-8.9, 4.99, 24.76], [-5.63, 4.77, 25.91], [-6.68, 2.6, 26.65], [-0.66, 0.49, 7.18], [-4.71, 1.45, 8.03], [-0.69, 2.8, 8.36], [-3.53, 1.13, 8.95], [-2.64, 3.92, 9.5], [-1.21, 3.4, 9.69], [-3.51, 5.08, 10.01], [-0.34, 4.56, 10.2], [-1.19, 2.25, 10.74], [-2.98, 0.56, 11.34], [-2.1, 1.71, 11.87], [-3.01, 2.87, 12.36], [-1.22, 1.17, 13.02], [-0.38, 3.93, 13.51], [-3.56, 3.4, 13.7], [-1.25, 0.0, 14.04], [-2.69, 4.56, 14.24], [-3.53, 2.23, 14.72], [-0.7, 0.53, 15.38], [-4.42, 1.7, 15.87], [-0.7, 2.86, 16.36], [-3.53, 1.17, 17.02], [-2.69, 3.93, 17.5], [-1.25, 3.4, 17.7], [-3.56, 0.0, 18.04], [-0.38, 4.56, 18.23], [-1.22, 2.23, 18.72], [-3.01, 0.53, 19.38], [-2.11, 1.7, 19.86], [-3.01, 2.86, 20.35], [-1.22, 1.17, 21.01], [-0.43, 3.91, 21.44], [-3.6, 3.38, 21.66], [-1.3, 5.07, 21.96], [-2.74, 4.56, 22.22], [-3.63, 2.28, 22.8], [-0.73, 0.44, 23.35], [-4.57, 1.67, 23.83], [-1.09, 2.73, 24.31], [-3.76, 1.19, 25.13], [-3.22, 3.82, 25.58], [-1.69, 3.38, 25.54], [-4.05, 5.09, 26.08], [-0.89, 4.69, 25.95], [-1.6, 2.43, 26.8], [-9.89, 0.49, 7.18], [-0.09, 1.45, 8.03], [-9.91, 2.8, 8.36], [-12.76, 1.13, 8.95], [-11.87, 3.92, 9.5], [-10.44, 3.4, 9.69], [-12.74, 5.08, 10.01], [-9.56, 4.56, 10.2], [-10.41, 2.25, 10.74], [-12.21, 0.56, 11.34], [-11.32, 1.71, 11.87], [-12.23, 2.87, 12.36], [-10.45, 1.17, 13.02], [-9.61, 3.93, 13.51], [-12.78, 3.4, 13.7], [-10.48, 0.0, 14.04], [-11.91, 4.56, 14.24], [-12.76, 2.23, 14.72], [-9.93, 0.53, 15.38], [-13.64, 1.7, 15.87], [-9.93, 2.86, 16.36], [-12.76, 1.17, 17.02], [-11.91, 3.93, 17.5], [-10.48, 3.4, 17.7], [-12.78, 0.0, 18.04], [-9.61, 4.56, 18.23], [-10.45, 2.23, 18.72], [-12.23, 0.53, 19.38], [-11.34, 1.7, 19.86], [-12.23, 2.86, 20.35], [-10.45, 1.17, 21.01], [-9.66, 3.89, 21.37], [-12.85, 3.38, 21.66], [-10.55, 5.01, 21.85], [-11.93, 4.55, 22.24], [-12.89, 2.29, 22.8], [-9.75, 0.36, 23.37], [-0.0, 1.68, 23.85], [-10.35, 2.8, 24.12], [-12.99, 1.22, 25.12], [-12.37, 3.88, 25.36], [-10.94, 3.33, 25.47], [-13.15, 5.06, 26.02], [-10.02, 4.65, 25.78], [-10.63, 2.39, 26.62], [-5.8, 0.38, 37.62], [-7.53, 0.37, 35.26], [-5.8, 0.39, 32.84], [-7.57, 0.36, 30.2], [-6.19, 0.93, 27.31], [-7.53, 2.93, 37.62], [-9.26, 2.92, 35.26], [-7.52, 2.93, 32.84], [-9.26, 2.87, 30.5], [-7.64, 3.18, 28.1], [-9.26, 0.38, 37.62], [-10.99, 0.37, 35.26], [-9.25, 0.39, 32.84], [-10.74, 0.33, 30.51], [-10.06, 0.77, 27.35], [-10.99, 2.93, 37.62], [-12.72, 2.92, 35.26], [-10.98, 2.93, 32.84], [-12.74, 2.87, 30.63], [-11.2, 3.09, 28.25], [-12.72, 0.38, 37.62], [-0.61, 0.37, 35.26], [-12.71, 0.39, 32.84], [-0.84, 0.29, 30.52], [-12.71, 0.43, 28.78], [-0.61, 2.93, 37.62], [-2.34, 2.92, 35.26], [-0.61, 2.93, 32.84], [-2.38, 2.83, 30.45], [-0.42, 3.02, 28.16], [-2.34, 0.38, 37.62], [-4.07, 0.37, 35.26], [-2.34, 0.39, 32.84], [-3.99, 0.21, 29.28], [-1.59, 0.62, 27.45], [-4.07, 2.93, 37.62], [-5.8, 2.92, 35.26], [-4.07, 2.93, 32.84], [-5.69, 2.81, 30.34], [-3.47, 2.66, 27.41]], "relaxed_positions_A": [[-5.28, 0.49, 7.18], [-9.32, 1.45, 8.03], [-5.3, 2.8, 8.36], [-8.14, 1.13, 8.95], [-7.26, 3.92, 9.5], [-5.83, 3.4, 9.69], [-8.12, 5.08, 10.01], [-4.95, 4.56, 10.2], [-5.8, 2.25, 10.74], [-7.6, 0.56, 11.34], [-6.71, 1.71, 11.87], [-7.62, 2.87, 12.36], [-5.84, 1.17, 13.02], [-4.99, 3.93, 13.51], [-8.17, 3.4, 13.7], [-5.86, 0.0, 14.04], [-7.3, 4.56, 14.24], [-8.14, 2.23, 14.72], [-5.31, 0.53, 15.38], [-9.03, 1.7, 15.87], [-5.31, 2.86, 16.36], [-8.14, 1.17, 17.02], [-7.3, 3.93, 17.5], [-5.86, 3.4, 17.7], [-8.17, 0.0, 18.04], [-4.99, 4.56, 18.23], [-5.84, 2.23, 18.72], [-7.62, 0.53, 19.38], [-6.72, 1.7, 19.86], [-7.62, 2.86, 20.35], [-5.84, 1.17, 21.01], [-5.01, 3.91, 21.44], [-8.2, 3.4, 21.68], [-5.88, 5.07, 21.99], [-7.32, 4.57, 22.19], [-8.21, 2.27, 22.73], [-5.29, 0.47, 23.32], [-9.14, 1.73, 23.84], [-5.54, 2.8, 24.22], [-8.28, 1.28, 25.06], [-7.62, 3.96, 25.17], [-6.18, 3.44, 25.46], [-8.36, 5.1, 25.96], [-5.37, 4.74, 25.89], [-6.2, 2.48, 26.65], [-0.66, 0.49, 7.18], [-4.71, 1.45, 8.03], [-0.69, 2.8, 8.36], [-3.53, 1.13, 8.95], [-2.64, 3.92, 9.5], [-1.21, 3.4, 9.69], [-3.51, 5.08, 10.01], [-0.34, 4.56, 10.2], [-1.19, 2.25, 10.74], [-2.98, 0.56, 11.34], [-2.1, 1.71, 11.87], [-3.01, 2.87, 12.36], [-1.22, 1.17, 13.02], [-0.38, 3.93, 13.51], [-3.56, 3.4, 13.7], [-1.25, 0.0, 14.04], [-2.69, 4.56, 14.24], [-3.53, 2.23, 14.72], [-0.7, 0.53, 15.38], [-4.42, 1.7, 15.87], [-0.7, 2.86, 16.36], [-3.53, 1.17, 17.02], [-2.69, 3.93, 17.5], [-1.25, 3.4, 17.7], [-3.56, 0.0, 18.04], [-0.38, 4.56, 18.23], [-1.22, 2.23, 18.72], [-3.01, 0.53, 19.38], [-2.11, 1.7, 19.86], [-3.01, 2.86, 20.35], [-1.22, 1.17, 21.01], [-0.41, 3.91, 21.44], [-3.58, 3.4, 21.68], [-1.26, 5.07, 22.0], [-2.7, 4.57, 22.2], [-3.58, 2.26, 22.74], [-0.67, 0.46, 23.34], [-4.51, 1.7, 23.84], [-0.99, 2.74, 24.33], [-3.67, 1.25, 25.07], [-3.06, 3.94, 25.37], [-1.6, 3.43, 25.55], [-3.84, 5.14, 26.09], [-0.75, 4.69, 25.95], [-1.61, 2.5, 26.8], [-9.89, 0.49, 7.18], [-0.09, 1.45, 8.03], [-9.91, 2.8, 8.36], [-12.76, 1.13, 8.95], [-11.87, 3.92, 9.5], [-10.44, 3.4, 9.69], [-12.74, 5.08, 10.01], [-9.56, 4.56, 10.2], [-10.41, 2.25, 10.74], [-12.21, 0.56, 11.34], [-11.32, 1.71, 11.87], [-12.23, 2.87, 12.36], [-10.45, 1.17, 13.02], [-9.61, 3.93, 13.51], [-12.78, 3.4, 13.7], [-10.48, 0.0, 14.04], [-11.91, 4.56, 14.24], [-12.76, 2.23, 14.72], [-9.93, 0.53, 15.38], [-13.64, 1.7, 15.87], [-9.93, 2.86, 16.36], [-12.76, 1.17, 17.02], [-11.91, 3.93, 17.5], [-10.48, 3.4, 17.7], [-12.78, 0.0, 18.04], [-9.61, 4.56, 18.23], [-10.45, 2.23, 18.72], [-12.23, 0.53, 19.38], [-11.34, 1.7, 19.86], [-12.23, 2.86, 20.35], [-10.45, 1.17, 21.01], [-9.63, 3.92, 21.44], [-12.81, 3.39, 21.69], [-10.49, 5.07, 22.0], [-11.93, 4.56, 22.2], [-12.85, 2.28, 22.79], [-9.91, 0.49, 23.33], [0.09, 1.68, 23.91], [-10.17, 2.82, 24.23], [-12.92, 1.23, 25.14], [-12.21, 3.95, 25.31], [-10.76, 3.44, 25.52], [-12.99, 5.06, 26.12], [-9.9, 4.75, 25.92], [-10.6, 2.48, 26.69], [-5.85, 0.31, 37.78], [-7.57, 0.3, 35.41], [-5.84, 0.32, 33.0], [-7.84, 0.27, 29.74], [-6.0, 0.76, 27.39], [-7.58, 2.86, 37.78], [-9.3, 2.85, 35.41], [-7.57, 2.86, 33.0], [-9.31, 2.8, 30.56], [-7.59, 2.97, 27.85], [-9.31, 0.31, 37.78], [-11.03, 0.3, 35.41], [-9.3, 0.32, 33.0], [-10.89, 0.29, 30.71], [-10.21, 0.84, 27.51], [-11.04, 2.86, 37.78], [-12.76, 2.85, 35.41], [-11.03, 2.86, 33.0], [-12.78, 2.84, 30.72], [-11.3, 3.22, 28.23], [-12.77, 0.31, 37.78], [-0.66, 0.3, 35.41], [-12.76, 0.32, 33.0], [-0.85, 0.26, 30.67], [-12.79, 0.5, 28.83], [-0.66, 2.86, 37.78], [-2.39, 2.85, 35.41], [-0.65, 2.86, 33.0], [-2.38, 2.76, 30.61], [-0.49, 3.15, 28.23], [-2.39, 0.31, 37.78], [-4.11, 0.3, 35.41], [-2.38, 0.32, 33.0], [-3.8, 0.17, 29.42], [-1.56, 0.69, 27.46], [-4.12, 2.86, 37.78], [-5.84, 2.85, 35.41], [-4.11, 2.86, 33.0], [-5.74, 2.76, 30.46], [-3.46, 2.69, 27.64]], "largest_force_eV_per_A": 0.046}, "run_times": ["structure search with the learned potential PET-MAD and D3 (175 atoms): 738 s on 16 vCPUs (AMD EPYC).", "r²SCAN+rVV10 potentials and edges of a bulk crystal in our DFT code (9 atoms): 5 s on 16 vCPUs (AMD EPYC).", "HSE06 band edges of a bulk crystal in our DFT code (9 atoms): 9 s on 16 vCPUs (AMD EPYC).", "r²SCAN+rVV10 relaxation of a slab in our DFT code, 5 runs (40 to 175 atoms): 30 to 550 s each on 16 vCPUs (AMD EPYC, Intel Xeon).", "r²SCAN+rVV10 single point of a slab in our DFT code, 5 runs (40 to 175 atoms): 8 to 165 s each on 16 vCPUs (AMD EPYC)."]}